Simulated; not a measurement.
{"formula": "Mn4Ga11", "space_group": "P-1", "property": "magnetic ground state among collinear orders", "method": {"name": "r²SCAN", "program": "dft", "known_error": "On metals of V to Ni other than oxides and halides in our tests, it told rightly whether a magnet has a net moment or is an antiferromagnet in 82 of 96, made strong magnets' net moments 14% too large on average, and gave moments to 13 of 22 that have no magnetic order. Its competing phases and elements may have used any of our builds. Put on one zero, their energies agreed within 0.13 meV per atom in nine of ten, but about one magnetic run in fifty ended in another state."}, "notes": ["The moments are spins alone, and a site's is that within a sphere whose radius is about 0.4 of its atom's shortest bond.", "A label such as Mn1 counts that element's sites, in the structure's order.", "Plain r²SCAN's moments in the antiferromagnetic metals that we tested were about right where the measured ones are large, but 1 to 2 μB too high where those are about 2 μB or less. Plain r²SCAN also gives moments, small or large, to many metals that have no magnetic order."], "caution": "Some of these results are doubtful; see the notes after them.", "values": {"magnetic_order": "antiferromagnetic", "kind_of_order_is_decided_in_this_method": true, "net_moment_μB_per_formula_unit": 0.0, "site_moments_μB": {"Mn1": [2.96, -2.96], "Mn2": [3.23, -3.23], "Ga1": [0.06, -0.06], "Ga3": [0.06, -0.06], "Ga5": [0.04, -0.04]}, "list_of_orders": [{"order": "the ground state's order (spins opposed in none of the Mn2–Mn2 pairs at 2.85 Å, none of the Mn1–Mn1 pairs at 3.21 Å, all of the Mn2–Mn2 pairs at 4.22 Å and all at 4.67 Å)", "energy_meV_per_magnetic_atom": -113}, {"order": "spins opposed in none of the Mn2–Mn2 pairs at 2.85 Å, all of the Mn1–Mn1 pairs at 3.21 Å, none of the Mn2–Mn2 pairs at 4.22 Å and all at 4.67 Å", "energy_meV_per_magnetic_atom": -89}, {"order": "spins opposed in none of the Mn2–Mn2 pairs at 2.85 Å, none of the Mn1–Mn1 pairs at 3.21 Å, none of the Mn2–Mn2 pairs at 4.22 Å and all at 4.67 Å", "energy_meV_per_magnetic_atom": -86}, {"order": "spins opposed in all of the Mn2–Mn2 pairs at 2.85 Å, all of the Mn1–Mn1 pairs at 3.21 Å, none of the Mn2–Mn2 pairs at 4.22 Å and all at 4.67 Å", "energy_meV_per_magnetic_atom": -55}, {"order": "parallel spins", "energy_meV_per_magnetic_atom": 0}]}, "structure": {"cell": {"a": 5.126, "b": 5.203, "c": 9.116, "alpha": 87.07, "beta": 75.86, "gamma": 78}, "sites": [["Mn", "2i", 0.2668, 0.6652, 0.1414], ["Mn", "2i", 0.4624, 0.3646, 0.3805], ["Ga", "1a", 0, 0, 0], ["Ga", "2i", 0.0569, 0.517, 0.6273], ["Ga", "2i", 0.1153, -0.0036, 0.6966], ["Ga", "2i", 0.2144, 0.4704, 0.8824], ["Ga", "2i", 0.3696, 0.8709, 0.3829], ["Ga", "2i", 0.4293, 0.1539, 0.1236]], "relaxed_in": "r²SCAN", "starting_structure": "a guess, made by putting other elements into another crystal's structure, and relaxing or resizing it with learned potentials"}, "ground_state": {"method": "r²SCAN", "program": "dft", "energy_above_hull_meV_per_atom": 73}, "notes_on_the_results": {"notes": ["By their coarse meshes of k-points, the list's energies can be several meV off.", "Spins are parallel out to 3.32 Å, and opposed in all of the Mn2–Mn2 pairs at 4.27 Å and in none of the Mn1–Mn2 pairs at 4.62 Å.", "This is the lowest state found from 34 collinear starts. The list's distances and energies, per Mn, are from rougher runs with fewer k-points, on the structure relaxed from parallel spins. With the two compared states relaxed and with the full k-points, this state lies 128 meV per Mn below parallel spins. The list leaves out further states, from −79 up."]}}